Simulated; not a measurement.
{"formula": "KBeCmF6", "space_group": "P2_1/m", "property": "Bader charges", "method": {"name": "r²SCAN, with Bader's analysis of the density", "program": "our DFT code", "known_error": "In our tests on over 100 crystals, our DFT code's and VASP's mean charges of an element differed by 0.01 e in the median, and by about 0.3 e at most, in perchlorates, where our DFT code's match a calculation with all the electrons."}, "notes": ["Sites are numbered by element in the order of the structure's list, and are given only where an element's atoms differ by 0.05 e or more.", "A Bader charge is not an oxidation state: in a salt it's usually smaller, and in an alloy it also counts how the atoms share the space.", "Our own script averages the atoms' charges, and gives any maximum of the density on a bond between two like atoms of a non-metal or metalloid to those atoms.", "The values leave out spin–orbit coupling.", "The remaining notes are on the crystal's structure and ground state.", "Nearly all the compounds of Cm from which the hull is built are copies of like elements' compounds, so a missing competing phase is likelier than usual.", "The gap of a halide in r²SCAN is typically 25 to 35% too narrow, by our tests.", "With spin–orbit coupling a gap in r²SCAN is usually too narrow, so it needn't be nearer the real one than the gap without.", "r²SCAN can choose the wrong magnetic order, or give one to a crystal that really has none."], "structure": {"cell": {"a": 6.306, "b": 6.06, "c": 7.122, "beta": 112.41}, "sites": [["K", "2e", 0.0697, 0.25, 0.2093], ["Be", "2e", 0.7609, 0.25, 0.5275], ["Cm", "2e", 0.3838, 0.25, 0.818], ["F", "2e", 0.535, 0.25, 0.5616], ["F", "2e", 0.9707, 0.25, 0.733], ["F", "4f", 0.2253, 0.5458, 0.5983], ["F", "4f", 0.3093, 0.5026, 0.0383]], "relaxed_in": "r²SCAN", "starting_structure": "a guess, made by putting other elements into another crystal's structure, with its cell estimated from like compounds, by learned potentials and a fit to DFT's volumes"}, "values": {"mean_charges_e": {"K": 0.92, "Be": 1.78, "Cm": 2.35, "F": -0.84}, "charges_of_unlike_sites_e": {"F1": -0.86, "F2": -0.87, "F3": -0.86, "F4": -0.8}, "mean_basin_volumes_Å3": {"K": 19.6, "Be": 1.3, "Cm": 16.2, "F": 14.8}}, "ground_state": {"method": "r²SCAN", "program": "our DFT code", "energy_above_hull_meV_per_atom": 1, "magnetic_order": "antiferromagnetic"}, "run_times": {"this_property": ["Our DFT code, r²SCAN single point with Bader charges (18 atoms, 150 k-points, spin-polarised): 52 s on 16 vCPUs (Intel Xeon)."]}}